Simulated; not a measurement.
{"property": "nucleation of a metal on a surface: a small cluster, flat against heaped", "metal": "Mn", "atoms": 6, "substrate": "Rh(111)", "series": ["Mn clusters on Rh(111), by the number of atoms", "Clusters of 6 atoms on Rh(111), by the metal", "Clusters of 6 Mn atoms, by the substrate"], "slab": "The slab was cut from the bulk crystal, and its lowest 32 atoms are held. Its cell has 64 atoms.", "method": "Plane-wave PAW DFT, with a dipole correction, a 3×3 k-mesh and 0.15 eV of Gaussian smearing, from which the energies are extrapolated to none. PBEsol (cutoff 420 eV) chose the structures. r²SCAN+rVV10 (510 eV) and RPBE (420 eV) relaxed those again wherever they give a value, with no wider search. Each of these has its own lattice constant. In the DFT code each final energy had a search for lower electronic states with collinear spins, which doesn't try every magnetic order. There is no spin–orbit, zero-point or thermal term, and no vibrations were calculated. The free atom is in each method's lowest state, which needn't be the real atom's.", "search": "The learned potentials PET-MAD-S v1.6.0 and PET-OMat-S v1.0.0 (with D3) relaxed 220 random, grown and altered starts, and any that split or came within 4.3 Å of its periodic image was dropped. PBEsol at 420 eV on a 2×2 k-mesh shifted off Γ began to relax 21 of their low structures, and went on with 8, of which 3 had the full settings. A potential also chose some of the relaxations' steps, but every structure here ends on DFT's own forces (at most 0.06 eV/Å, or 0.08 in the other relaxed methods).", "definitions": "A cluster is heaped if an atom sits on top of others, or stands over 1.2 Å above one and clearly further from the slab, so an upright one counts. Any other is called flat, and can be tilted, puckered or even three-dimensional. Either may be a saddle. One under which a bond of the slab has parted counts apart, as reacted. Reactions, alloying and defects weren't searched for. But for their difference, the energies are of the lower of flat and heaped, and a positive binding is a gain.", "known_errors": "This method missed our own marks against measurements. In r²SCAN+rVV10, dimers' binding on metals had a median error of 47% (0.09 eV; always guessing the measured median gives 34%), too strong in 6 of 14, with the right sign in 10 of 11 changes over 0.1 eV. Lone atoms' binding, nearly all on metals, had a median error of 26% (0.53 eV; always guessing the measured median gives 15%), too strong in 21 of 26, with the right sign in 48 of 62 changes over 0.1 eV. Whether the flat cluster of six is the lower gave the observed wetting in 50 of 59 pairs, and wrongly said 'wets' in 9 and 'does not wet' in 0, while guessing that metals alone are wetted gets 50. No nitride, silica or passivated face was among these. A search of twice the effort from another seed, on 25 random pairs of this sort, ended over 0.1 eV lower for 8 of 129 structures and as much higher for 1 (by at most 1.2 eV, or 11% of that one's binding against free atoms). It found 6 forms that the first hadn't, and missed 3. With a denser mesh (and a metal one layer thicker) or a wider sheet, the binding per atom of 12 clusters of four against free atoms moved by at most 0.09 eV (2%). Heaped less flat moved by at most 0.11 eV (10% of its mean size), but for one case whose new search missed the lowest heap, by 2.0 eV.", "doubts": ["Some of these results are doubtful; see the notes after them."], "energies_eV": {"heaped less flat, for the whole cluster (positive if flat is lower)": {"PBEsol": 1.33, "r²SCAN+rVV10": 1.58, "RPBE": 1.19}, "binding per atom, against lone adatoms": {"PBEsol": 0.27, "r²SCAN+rVV10": 0.16, "RPBE": 0.21}, "binding of the last atom, against a lone adatom": {"PBEsol": 0.41, "r²SCAN+rVV10": 0.26, "RPBE": 0.31}, "binding per atom, against free atoms": {"PBEsol": 4.26, "r²SCAN+rVV10": 3.88, "RPBE": 3.27}, "binding against two clusters, of 4 and 2 atoms": {"PBEsol": 0.69, "r²SCAN+rVV10": 0.56, "RPBE": 0.51}, "binding against two clusters, of 3 and 3 atoms": {"PBEsol": 0.61, "r²SCAN+rVV10": 0.37, "RPBE": 0.42}}, "agreement_on_the_sign": {"heaped less flat, for the whole cluster (positive if flat is lower)": "all 3 methods agree", "binding per atom, against lone adatoms": "all 3 methods agree"}, "structures_in_PBEsol": {"surface_cell_ang": [[10.69, 0.0], [5.35, 9.26]], "flat": {"shape": "planar", "raised_atoms": 0, "distances_between_neighbours_ang": [2.59, 2.61, 2.62, 2.65, 2.65, 2.69, 2.74, 2.79, 2.82], "each_atom's_nearest_in_the_slab_ang": ["Rh 2.46, Rh 2.51, Rh 2.53", "Rh 2.48, Rh 2.49, Rh 2.55", "Rh 2.49, Rh 2.50, Rh 2.54", "Rh 2.44, Rh 2.46, Rh 2.51", "Rh 2.46, Rh 2.47, Rh 2.48", "Rh 2.44, Rh 2.47, Rh 2.50"], "heights_over_the_clean_slab's_highest_atom_but_H_ang": [2.0, 2.02, 2.02, 1.95, 1.96, 1.95], "largest_move_of_a_slab_atom_but_H_ang": 0.1, "bader_charge_e": 2.42, "atoms'_Hirshfeld_moments_muB": [3.6, -3.6, 3.7, -3.8, -4.0, 4.0], "moment_of_the_cell_muB": 0.1, "work_function_eV": 4.0, "binding_within_the_cluster_lifted_off_and_frozen_eV": 8.23, "binding_of_that_frozen_cluster_to_the_slab_eV": 17.31, "distance_to_its_periodic_image_ang": 5.2, "atoms_from_its_middle_ang": ["Mn 1.33 -0.84 0.02", "Mn -1.28 -0.65 0.03", "Mn 0.03 1.58 0.04", "Mn 2.65 1.50 -0.03", "Mn 0.03 -3.15 -0.02", "Mn -2.75 1.56 -0.03"], "nearest_slab_atoms_ang": ["Rh 2.74 -0.04 -1.92", "Rh -4.04 2.33 -1.95", "Rh 0.02 -4.68 -1.95", "Rh 1.36 2.37 -1.93", "Rh 1.41 -2.35 -1.92", "Rh -1.35 -2.32 -1.90", "Rh -2.69 -0.03 -1.93", "Rh 0.04 0.01 -1.96", "Rh -1.32 2.36 -1.91", "Rh 4.06 2.33 -1.93"]}, "heaped": {"shape": "three-dimensional", "raised_atoms": 1, "distances_between_neighbours_ang": [2.28, 2.35, 2.61, 2.61, 2.62, 2.64, 2.65, 2.77, 2.84, 2.85, 2.86], "each_atom's_nearest_in_the_slab_ang": ["Rh 2.49, Rh 2.50, Rh 2.57", "Rh 2.44, Rh 2.47, Rh 2.49", "Rh 2.48, Rh 2.48, Rh 2.49", "Rh 2.43, Rh 2.46, Rh 2.55", "Rh 2.49, Rh 2.50, Rh 2.58", "Rh 3.82"], "heights_over_the_clean_slab's_highest_atom_but_H_ang": [2.03, 1.93, 1.97, 1.95, 2.02, 3.76], "largest_move_of_a_slab_atom_but_H_ang": 0.1, "bader_charge_e": 2.06, "atoms'_Hirshfeld_moments_muB": [3.9, -3.0, 4.0, -3.3, 3.8, 3.9], "moment_of_the_cell_muB": 8.6, "work_function_eV": 3.88, "binding_within_the_cluster_lifted_off_and_frozen_eV": 9.46, "binding_of_that_frozen_cluster_to_the_slab_eV": 14.75, "distance_to_its_periodic_image_ang": 5.4, "atoms_from_its_middle_ang": ["Mn -2.46 0.93 -0.25", "Mn 0.17 1.02 -0.35", "Mn 2.79 1.03 -0.30", "Mn -1.31 -1.42 -0.33", "Mn 1.30 -1.38 -0.26", "Mn -0.48 -0.18 1.48"], "nearest_slab_atoms_ang": ["Rh -1.23 -2.93 -2.22", "Rh 1.47 1.83 -2.24", "Rh -2.62 -0.58 -2.23", "Rh -1.22 1.82 -2.22", "Rh 2.81 -0.59 -2.19", "Rh 0.10 -0.56 -2.27", "Rh 4.17 1.78 -2.24", "Rh 1.45 -2.91 -2.23", "Rh -3.90 1.77 -2.21"]}}, "lone_adatom": {"binding_against_the_free_atom_eV": {"PBEsol": 3.98, "r²SCAN+rVV10": 3.72, "RPBE": 3.06}, "in_PBEsol": {"each_atom's_nearest_in_the_slab_ang": ["Rh 2.44, Rh 2.44, Rh 2.45"], "heights_over_the_clean_slab's_highest_atom_but_H_ang": [1.87], "largest_move_of_a_slab_atom_but_H_ang": 0.06, "bader_charge_e": 0.63, "atoms'_Hirshfeld_moments_muB": [4.2], "moment_of_the_cell_muB": 4.0, "work_function_eV": 4.63}}, "free_atom's_unpaired_electrons": {"PBEsol": 5.0, "r²SCAN+rVV10": 5.0, "RPBE": 5.0}, "clean_slab_in_PBEsol": {"work_function_eV": 5.29}, "other_runs": "Those of the lone adatom, the clean slab and the other references are in this pair's record of two atoms, and each smaller cluster's in its own.", "notes_on_the_results": {"doubts": ["The program questioned the state or energy of the heaped cluster of 5 in r²SCAN+rVV10 (unconfirmed_state), the flat cluster in r²SCAN+rVV10 (unconfirmed_state) and the heaped cluster in r²SCAN+rVV10 (lower_energy_magnetic_state, unconfirmed_state).", "The clean slab is magnetic in r²SCAN+rVV10, which may be an artefact, and the energies there include whatever of that magnetism the metal quenches."]}, "run_times": ["search for a cluster's structures on the learned potential PET-MAD-S v1.6.0 (70 atoms): 823 s on 8 vCPUs (AMD EPYC).", "search for a cluster's structures on the learned potential PET-OMat-S v1.0.0 (70 atoms): 216 s on 8 vCPUs (AMD EPYC).", "PBEsol points of a first look at a cluster (first steps chosen on PET-MAD-S v1.6.0, corrected to them), in the DFT code, 10 runs (70 atoms): 23 to 32 s each on one H100.", "PBEsol points of a first look at a cluster (first steps chosen on PET-OMat-S v1.0.0, corrected to them), in the DFT code, 11 runs (70 atoms): 19 to 25 s each on one H100.", "PBEsol points that relax a cluster (first steps chosen on PET-OMat-S v1.0.0, corrected to them), in the DFT code, 6 runs (70 atoms): 22 to 40 s each on one H100.", "PBEsol points that relax a cluster (first steps chosen on PET-MAD-S v1.6.0, corrected to them), in the DFT code (70 atoms): 49 s on one H100.", "PBEsol points that relax a cluster, with the search for lower states (first steps chosen on PET-OMat-S v1.0.0, corrected to them), in the DFT code, 3 runs (70 atoms): 50 to 60 s each on one H100.", "r²SCAN+rVV10 points that relax a cluster, with the search for lower states (first steps chosen on PET-OMat-S v1.0.0, corrected to them), in the DFT code, 2 runs (70 atoms): 115 to 151 s each on one H100.", "RPBE points that relax a cluster, with the search for lower states (first steps chosen on PET-OMat-S v1.0.0, corrected to them), in the DFT code, 2 runs (70 atoms): 53 to 66 s each on one H100.", "PBEsol single points of a cluster lifted off its slab, with the search for lower states, in the DFT code, 2 runs (6 atoms): 12 to 14 s each on one H100."]}